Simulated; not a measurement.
{"material": "P-42₁m AgYTe₂(100) on Pna2₁ MgGeN₂(100)", "family": "junctions of semiconductors and insulators", "design": {"substrate": "MgGeN2", "film": "AgYTe2", "fit": 1}, "method": "One abrupt interface between two stoichiometric slabs in vacuum, at 0 K, with the film strained to the substrate. Indices are on the axes of each space group's standard setting. Each crystal was relaxed beforehand in r²SCAN+rVV10 in VASP. The learned potential PET-MAD ranked its faces and endings, and with D3 chose the arrangement, and but for magnetic metals and some other magnets set the film's thinning and inner displacements and each slab's far face, which DFT holds as they are. r²SCAN+rVV10 in our DFT code (PAW, 480 eV, dipole correction) relaxed up to 6 Å on each side of the interface, and the same atoms of each slab alone, for up to three pairs of endings. The values are those of the pair with the highest work of separation less the cost of its two cuts, which is the potential's less what the bare slabs gain in DFT. Band edges are those of the unstrained bulk crystals in HSE06, plus any spin–orbit shift from r²SCAN in VASP, lined up by the atoms' potentials in each slab's middle, and followed to the interface along any field there.", "check_against_measurements": {"summary": "The valence offsets were compared with published measurements on 103 pairs, whatever face was measured, and the conduction offsets on 40, many of them derived from measured gaps. They were 0.91 and 0.93 eV off (root mean square). Half of the valence offsets were within 0.38 eV, but 19 missed by over 1 eV, and the worst by 3.9 eV. Sorted afterwards, those with a face that is said to be made neutral by a partly filled plane, or with a warning of a field, did no better than predicting no change, and those with a gap of over 6 eV were about 1.2 eV off. The work and the dipole are unchecked. About a fifth of the library was added after this comparison: most of its magnets, ordered alloys and semimetals, every crystal of over 24 atoms, and those with Pr, Nd or a noble gas.", "properties": {"valence offset": {"bar": "missed, with a mean error in a change of 0.92 eV, against a bar of 0.35 and 1.76 for predicting no change", "least_change_taken_as_resolved": "0.95 eV"}, "conduction offset": {"bar": "missed, with a mean error in a change of 0.70 eV, against a bar of 0.35 and 1.42 for predicting no change", "least_change_taken_as_resolved": "0.95 eV"}}}, "warnings": ["Nothing tests how far the two crystals would react in time, or whether this interface could be grown. Other faces, endings or oxygen contents can give very different values."], "caution": "Some of these results are doubtful; see the notes after them.", "substrate": {"formula": "MgGeN2", "space_group": "Pna2_1", "lattice_lengths_A": [5.491, 6.593, 5.162], "face": "(100)", "cells_in_the_ending": 1, "outer_planes_before_relaxing": "MgGeN₂, MgGeN₂ at 1.0 Å, MgGeN₂ at 2.9 Å", "on_the_relaxed_bare_face": "each element's outermost atom lies at a depth of 0.0 Å for N, 0.1 Å for Mg and 0.5 Å for Ge", "hse06_gap_eV": 4.17, "r2scan_rvv10_gap_without_spin_orbit_coupling_eV": 3.33, "spin_orbit_coupling_included": true, "bare_ionisation_energy_eV": 6.41, "bare_electron_affinity_eV": 2.24}, "film": {"formula": "AgYTe2", "space_group": "P-42_1m", "lattice_lengths_A": [7.124, 7.124, 4.634], "face": "(100)", "cells_in_the_ending": 1, "outer_planes_before_relaxing": "Te, AgY at 1.4 Å, Te at 2.9 Å", "on_the_relaxed_bare_face": "each element's outermost atom lies at a depth of 0.0 Å for Te, 1.6 Å for Y and 2.1 Å for Ag", "note": "The lattice lengths are the unstrained crystal's, and the bare levels the strained film's.", "hse06_gap_eV": 1.44, "r2scan_rvv10_gap_without_spin_orbit_coupling_eV": 1.08, "spin_orbit_coupling_included": true, "bare_ionisation_energy_eV": 5.88, "bare_electron_affinity_eV": 4.45}, "fit": "3 cells of AgYTe₂(100) on 3 of MgGeN₂(100), with [01-1] along [01-1], in 102.1 Å² and 252 atoms; the film is strained by +4.9% and −1.7% in the plane and −1.2% along its normal", "values": {"valence_offset_eV": 1.53, "conduction_offset_eV": -1.2, "work_of_separation_J_per_m2": 1.15, "shortest_distance_across_A": 2.1, "interface_dipole_eV": 1.01, "alignment": "straddling (type I), with the lower conduction edge in AgYTe₂ and the higher valence edge in AgYTe₂"}, "standard_errors": {}, "definitions": {"valence_offset_eV": "The film's valence edge less the substrate's.", "conduction_offset_eV": "The film's conduction edge less the substrate's.", "work_of_separation_J_per_m2": "The energy to part the interface into two relaxed slabs, with the film still strained.", "shortest_distance_across_A": "The shortest distance between an atom of the substrate and one of the film.", "interface_dipole_eV": "How far joining raises the film's levels against the substrate's, from where a common vacuum level puts them."}, "search": ["the learned potential PET-MAD, with D3's dispersion, relaxed 32 placings, and has a work of separation of 1.15 J/m² for this one", "MgGeN₂ ends, before relaxing and in one cell of its face, in MgGeN₂, MgGeN₂ at 1.0 Å, MgGeN₂ at 2.9 Å", "AgYTe₂ ends, before relaxing and in one cell of its face, in Te, AgY at 1.4 Å, Te at 2.9 Å"], "other_endings": [], "bonding": "shortest distance across 2.10 Å (Te–N, the film's atom first); contacts within 1.17 times their covalent radii and 0.7 Å of both atoms' shortest: Te–N 1.0 per nm² at 2.10 Å, Ag–N 1.0 per nm² at 2.14 Å, Y–N 2.0 per nm² at 2.23–2.28 Å, Ag–Ge 1.0 per nm² at 2.57 Å, Te–Ge 2.0 per nm² at 2.60–2.66 Å, Te–Mg 1.0 per nm² at 3.17 Å", "structure": {"cell_A": [[5.162, 6.593, 0.0], [-10.324, 6.593, 0.0], [0.0, 0.0, 57.6]], "symbols": "N Mg Ge N N Ge Mg N N Mg Ge N N Ge Mg N N Mg Ge N N Ge Mg N N Mg Ge N N Ge Mg N N Mg Ge N N Ge Mg N N Mg Ge N N Ge Mg N N Mg Ge N N Ge Mg N N Mg Ge N N Ge Mg N N Mg Ge N N Ge Mg N N Mg Ge N N Ge Mg N N Mg Ge N N Ge Mg N N Mg Ge N N Ge Mg N N Mg Ge N N Ge Mg N N Mg Ge N N Ge Mg N N Mg Ge N N Ge Mg N N Mg Ge N N Ge Mg N N Mg Ge N N Ge Mg N N Mg Ge N N Ge Mg N N Mg Ge N N Ge Mg N N Mg Ge N N Ge Mg N N Mg Ge N N Ge Mg N Te Ag Y Te Te Ag Y Te Te Ag Y Te Te Ag Y Te Te Ag Y Te Te Ag Y Te Te Ag Y Te Te Ag Y Te Te Ag Y Te Te Ag Y Te Te Ag Y Te Te Ag Y Te Te Ag Y Te Te Ag Y Te Te Ag Y Te Te Ag Y Te Te Ag Y Te Te Ag Y Te Te Ag Y Te Te Ag Y Te Te Ag Y Te", "substrate_atoms": 168, "positions_from_the_learned_potential_A": [[-4.67, 12.28, 7.24], [-7.84, 5.78, 7.33], [-2.74, 9.12, 7.76], [-4.47, 9.18, 7.53], [-1.87, 10.63, 8.1], [-5.15, 4.23, 8.12], [-0.0, 7.37, 8.18], [-2.08, 7.53, 8.33], [-4.69, 10.82, 9.99], [-2.58, 10.74, 10.12], [-2.63, 7.4, 10.17], [-4.48, 7.29, 10.2], [-7.04, 5.89, 10.88], [-5.18, 5.75, 10.93], [-0.0, 9.07, 10.99], [-2.1, 8.94, 11.07], [-4.67, 12.24, 12.73], [-7.74, 5.78, 12.81], [-2.62, 9.06, 12.87], [-4.48, 9.18, 12.95], [-1.9, 10.6, 13.61], [-5.2, 4.13, 13.68], [-0.0, 7.41, 13.75], [-2.09, 7.54, 13.83], [-4.67, 10.84, 15.47], [-2.58, 10.7, 15.56], [-2.62, 7.42, 15.62], [-4.48, 7.3, 15.69], [-7.06, 5.89, 16.35], [-5.2, 5.76, 16.43], [-0.0, 9.08, 16.49], [-2.09, 8.94, 16.57], [-4.67, 12.24, 18.22], [-7.74, 5.78, 18.3], [-2.62, 9.06, 18.36], [-4.48, 9.18, 18.44], [-1.9, 10.6, 19.1], [-5.2, 4.13, 19.17], [-0.0, 7.41, 19.24], [-2.09, 7.54, 19.32], [-4.67, 10.83, 20.96], [-2.57, 10.68, 21.06], [-2.61, 7.42, 21.12], [-4.46, 7.29, 21.15], [-7.06, 5.87, 21.84], [-5.2, 5.77, 21.88], [0.04, 9.09, 22.01], [-2.05, 8.92, 22.1], [-4.64, 12.17, 23.71], [-7.74, 5.72, 23.84], [-2.59, 9.03, 23.9], [-4.46, 9.1, 23.85], [-1.86, 10.57, 24.61], [-5.22, 4.16, 24.61], [-0.08, 7.43, 24.74], [-2.11, 7.61, 25.03], [0.49, 5.69, 7.24], [2.48, 5.78, 7.33], [-7.9, 9.12, 7.76], [0.69, 2.59, 7.53], [-7.03, 10.63, 8.1], [-5.15, 10.82, 8.12], [-5.17, 7.37, 8.18], [-7.24, 7.53, 8.33], [0.47, 4.23, 9.99], [2.58, 4.14, 10.12], [-7.8, 7.4, 10.17], [-9.64, 7.29, 10.2], [3.28, 5.89, 10.88], [-5.18, 12.34, 10.93], [-5.16, 9.07, 10.99], [-7.26, 8.94, 11.07], [0.49, 5.65, 12.73], [2.58, 5.78, 12.81], [-7.78, 9.06, 12.87], [0.68, 2.59, 12.95], [-7.06, 10.6, 13.61], [-5.2, 10.72, 13.68], [-5.16, 7.41, 13.75], [-7.25, 7.54, 13.83], [0.49, 4.24, 15.47], [2.58, 4.11, 15.56], [-7.78, 7.42, 15.62], [-9.64, 7.3, 15.69], [3.26, 5.89, 16.35], [-5.2, 12.36, 16.43], [-5.16, 9.08, 16.49], [-7.25, 8.94, 16.57], [0.49, 5.65, 18.22], [2.58, 5.78, 18.3], [-7.78, 9.06, 18.36], [0.68, 2.59, 18.44], [-7.06, 10.6, 19.1], [-5.2, 10.72, 19.17], [-5.16, 7.41, 19.24], [-7.25, 7.54, 19.32], [0.48, 4.27, 20.96], [2.58, 4.11, 21.05], [-7.79, 7.4, 21.1], [-9.64, 7.29, 21.2], [3.27, 5.91, 21.8], [-5.21, 12.34, 21.91], [-5.18, 9.05, 21.92], [-7.27, 8.91, 21.99], [0.46, 5.71, 23.71], [2.56, 5.79, 23.73], [-7.79, 9.05, 23.78], [0.68, 2.66, 23.87], [-7.06, 10.62, 24.29], [-5.28, 10.62, 24.5], [-5.32, 7.39, 24.68], [-7.39, 7.53, 24.76], [-4.67, 5.69, 7.24], [-2.68, 5.78, 7.33], [-2.74, 2.52, 7.76], [0.69, 9.18, 7.53], [-1.87, 4.04, 8.1], [0.02, 4.23, 8.12], [-0.0, 0.78, 8.18], [3.08, 7.53, 8.33], [-4.69, 4.23, 9.99], [-2.58, 4.14, 10.12], [2.53, 7.4, 10.17], [0.69, 7.29, 10.2], [-1.88, 5.89, 10.88], [-0.02, 5.75, 10.93], [-0.0, 2.48, 10.99], [-2.1, 2.35, 11.07], [-4.67, 5.65, 12.73], [-2.58, 5.78, 12.81], [-2.62, 2.47, 12.87], [0.68, 9.18, 12.95], [-1.9, 4.0, 13.61], [-0.04, 4.13, 13.68], [-0.0, 0.81, 13.75], [3.07, 7.54, 13.83], [-4.67, 4.24, 15.47], [-2.58, 4.11, 15.56], [2.54, 7.42, 15.62], [0.68, 7.3, 15.69], [-1.9, 5.89, 16.35], [-0.04, 5.76, 16.43], [-0.0, 2.48, 16.49], [-2.09, 2.35, 16.57], [-4.67, 5.65, 18.22], [-2.58, 5.78, 18.3], [-2.62, 2.47, 18.36], [0.68, 9.18, 18.44], [-1.9, 4.0, 19.1], [-0.04, 4.13, 19.17], [-0.0, 0.81, 19.24], [3.07, 7.54, 19.32], [-4.68, 4.24, 20.96], [-2.58, 4.14, 21.05], [2.55, 7.45, 21.11], [0.69, 7.32, 21.19], [-1.91, 5.9, 21.92], [-0.05, 5.79, 21.92], [-0.01, 2.52, 21.94], [-2.11, 2.41, 22.08], [-4.66, 5.66, 23.65], [-2.56, 5.81, 23.96], [-2.54, 2.5, 23.9], [0.76, 9.18, 24.06], [-1.81, 3.96, 24.81], [0.11, 4.18, 24.75], [0.17, 0.82, 24.55], [3.25, 7.51, 24.62], [-2.46, 10.94, 50.36], [-7.49, 8.85, 48.37], [-9.49, 6.19, 48.83], [-5.08, 9.99, 47.52], [-7.67, 6.62, 46.54], [0.18, 0.66, 45.25], [-5.27, 4.91, 45.23], [3.75, 5.41, 43.82], [-2.3, 11.17, 43.12], [-6.7, 8.36, 41.73], [-9.72, 6.33, 41.73], [-5.03, 10.2, 40.3], [-7.59, 6.64, 39.61], [0.26, 0.67, 38.21], [-5.33, 4.89, 38.21], [3.75, 5.41, 36.78], [-2.3, 11.17, 36.08], [-6.7, 8.36, 34.69], [-9.72, 6.33, 34.69], [-5.03, 10.2, 33.26], [-7.59, 6.64, 32.57], [0.34, 0.71, 31.21], [-5.29, 4.95, 31.14], [3.69, 5.53, 29.98], [-2.27, 10.85, 29.1], [-7.86, 8.15, 26.75], [-4.49, 12.62, 28.08], [-5.25, 9.92, 27.01], [-0.73, 6.55, 50.36], [-5.77, 4.45, 48.37], [-2.61, 8.38, 48.83], [-3.36, 5.59, 47.52], [-0.78, 8.81, 46.54], [-3.26, 9.45, 45.25], [1.61, 7.11, 45.23], [-4.85, 7.61, 43.82], [-0.57, 6.78, 43.12], [-4.98, 3.96, 41.73], [-2.84, 8.52, 41.73], [-3.31, 5.81, 40.3], [-0.71, 8.84, 39.61], [-3.18, 9.46, 38.21], [1.55, 7.09, 38.21], [-4.85, 7.61, 36.78], [-0.57, 6.78, 36.08], [-4.98, 3.96, 34.69], [-2.84, 8.52, 34.69], [-3.31, 5.81, 33.26], [-0.71, 8.84, 32.57], [-3.21, 9.36, 31.3], [1.47, 7.17, 31.21], [-4.73, 7.59, 29.75], [-0.62, 6.55, 28.77], [-0.03, 9.32, 28.5], [-2.77, 8.12, 27.11], [-4.5, 5.31, 26.9], [0.99, 2.15, 50.36], [1.11, 6.65, 48.37], [-0.89, 3.99, 48.83], [-1.64, 1.19, 47.52], [0.94, 4.42, 46.54], [-1.54, 5.06, 45.25], [-7.0, 9.31, 45.23], [-3.13, 3.21, 43.82], [1.15, 2.38, 43.12], [1.9, 6.16, 41.73], [-1.12, 4.13, 41.73], [-1.59, 1.41, 40.3], [1.01, 4.44, 39.61], [-1.46, 5.06, 38.21], [-7.05, 9.28, 38.21], [-3.13, 3.21, 36.78], [1.15, 2.38, 36.08], [1.9, 6.16, 34.69], [-1.12, 4.13, 34.69], [-1.59, 1.41, 33.26], [1.01, 4.44, 32.57], [-1.37, 5.23, 31.28], [-6.94, 9.23, 31.07], [-2.89, 3.21, 29.92], [1.12, 2.39, 28.91], [1.04, 5.21, 26.9], [-1.75, 3.89, 27.09], [3.13, 7.28, 26.7]], "relaxed_positions_A": [[-4.67, 12.28, 7.24], [-7.84, 5.78, 7.33], [-2.74, 9.12, 7.76], [-4.47, 9.18, 7.53], [-1.87, 10.63, 8.1], [-5.15, 4.23, 8.12], [-0.0, 7.37, 8.18], [-2.08, 7.53, 8.33], [-4.69, 10.82, 9.99], [-2.58, 10.74, 10.12], [-2.63, 7.4, 10.17], [-4.48, 7.29, 10.2], [-7.04, 5.89, 10.88], [-5.18, 5.75, 10.93], [-0.0, 9.07, 10.99], [-2.1, 8.94, 11.07], [-4.67, 12.24, 12.73], [-7.74, 5.78, 12.81], [-2.62, 9.06, 12.87], [-4.48, 9.18, 12.95], [-1.9, 10.6, 13.61], [-5.2, 4.13, 13.68], [-0.0, 7.41, 13.75], [-2.09, 7.54, 13.83], [-4.67, 10.84, 15.47], [-2.58, 10.7, 15.56], [-2.62, 7.42, 15.62], [-4.48, 7.3, 15.69], [-7.06, 5.89, 16.35], [-5.2, 5.76, 16.43], [-0.0, 9.08, 16.49], [-2.09, 8.94, 16.57], [-4.67, 12.24, 18.22], [-7.74, 5.78, 18.3], [-2.62, 9.06, 18.36], [-4.48, 9.18, 18.44], [-1.9, 10.6, 19.1], [-5.2, 4.13, 19.17], [-0.0, 7.41, 19.24], [-2.09, 7.54, 19.32], [-4.67, 10.83, 20.96], [-2.57, 10.68, 21.07], [-2.61, 7.42, 21.13], [-4.46, 7.29, 21.15], [-7.06, 5.87, 21.85], [-5.2, 5.77, 21.88], [0.04, 9.08, 22.02], [-2.05, 8.91, 22.1], [-4.63, 12.17, 23.71], [-7.73, 5.71, 23.84], [-2.59, 9.03, 23.91], [-4.46, 9.08, 23.86], [-1.86, 10.56, 24.62], [-5.22, 4.16, 24.62], [-0.07, 7.42, 24.76], [-2.12, 7.59, 25.04], [0.49, 5.69, 7.24], [2.48, 5.78, 7.33], [-7.9, 9.12, 7.76], [0.69, 2.59, 7.53], [-7.03, 10.63, 8.1], [-5.15, 10.82, 8.12], [-5.17, 7.37, 8.18], [-7.24, 7.53, 8.33], [0.47, 4.23, 9.99], [2.58, 4.14, 10.12], [-7.8, 7.4, 10.17], [-9.64, 7.29, 10.2], [3.28, 5.89, 10.88], [-5.18, 12.34, 10.93], [-5.16, 9.07, 10.99], [-7.26, 8.94, 11.07], [0.49, 5.65, 12.73], [2.58, 5.78, 12.81], [-7.78, 9.06, 12.87], [0.68, 2.59, 12.95], [-7.06, 10.6, 13.61], [-5.2, 10.72, 13.68], [-5.16, 7.41, 13.75], [-7.25, 7.54, 13.83], [0.49, 4.24, 15.47], [2.58, 4.11, 15.56], [-7.78, 7.42, 15.62], [-9.64, 7.3, 15.69], [3.26, 5.89, 16.35], [-5.2, 12.36, 16.43], [-5.16, 9.08, 16.49], [-7.25, 8.94, 16.57], [0.49, 5.65, 18.22], [2.58, 5.78, 18.3], [-7.78, 9.06, 18.36], [0.68, 2.59, 18.44], [-7.06, 10.6, 19.1], [-5.2, 10.72, 19.17], [-5.16, 7.41, 19.24], [-7.25, 7.54, 19.32], [0.49, 4.27, 20.96], [2.58, 4.11, 21.06], [-7.79, 7.39, 21.1], [-9.65, 7.29, 21.2], [3.27, 5.91, 21.81], [-5.21, 12.34, 21.91], [-5.18, 9.05, 21.93], [-7.26, 8.91, 21.99], [0.47, 5.72, 23.71], [2.57, 5.79, 23.75], [-7.79, 9.05, 23.78], [0.68, 2.65, 23.88], [-7.06, 10.61, 24.29], [-5.28, 10.62, 24.51], [-5.32, 7.37, 24.68], [-7.39, 7.52, 24.75], [-4.67, 5.69, 7.24], [-2.68, 5.78, 7.33], [-2.74, 2.52, 7.76], [0.69, 9.18, 7.53], [-1.87, 4.04, 8.1], [0.02, 4.23, 8.12], [-0.0, 0.78, 8.18], [3.08, 7.53, 8.33], [-4.69, 4.23, 9.99], [-2.58, 4.14, 10.12], [2.53, 7.4, 10.17], [0.69, 7.29, 10.2], [-1.88, 5.89, 10.88], [-0.02, 5.75, 10.93], [-0.0, 2.48, 10.99], [-2.1, 2.35, 11.07], [-4.67, 5.65, 12.73], [-2.58, 5.78, 12.81], [-2.62, 2.47, 12.87], [0.68, 9.18, 12.95], [-1.9, 4.0, 13.61], [-0.04, 4.13, 13.68], [-0.0, 0.81, 13.75], [3.07, 7.54, 13.83], [-4.67, 4.24, 15.47], [-2.58, 4.11, 15.56], [2.54, 7.42, 15.62], [0.68, 7.3, 15.69], [-1.9, 5.89, 16.35], [-0.04, 5.76, 16.43], [-0.0, 2.48, 16.49], [-2.09, 2.35, 16.57], [-4.67, 5.65, 18.22], [-2.58, 5.78, 18.3], [-2.62, 2.47, 18.36], [0.68, 9.18, 18.44], [-1.9, 4.0, 19.1], [-0.04, 4.13, 19.17], [-0.0, 0.81, 19.24], [3.07, 7.54, 19.32], [-4.67, 4.23, 20.96], [-2.59, 4.15, 21.05], [2.55, 7.45, 21.11], [0.69, 7.32, 21.19], [-1.91, 5.89, 21.92], [-0.05, 5.79, 21.92], [-0.01, 2.51, 21.95], [-2.11, 2.41, 22.08], [-4.65, 5.65, 23.66], [-2.56, 5.8, 23.96], [-2.54, 2.5, 23.9], [0.75, 9.17, 24.06], [-1.81, 3.96, 24.83], [0.12, 4.18, 24.75], [0.19, 0.81, 24.57], [3.27, 7.5, 24.61], [-2.48, 10.97, 50.4], [-7.52, 8.87, 48.42], [-9.52, 6.21, 48.87], [-5.11, 10.01, 47.56], [-7.69, 6.64, 46.59], [0.15, 0.69, 45.3], [-5.3, 4.94, 45.27], [3.72, 5.44, 43.87], [-2.32, 11.2, 43.17], [-6.73, 8.38, 41.77], [-9.75, 6.35, 41.77], [-5.06, 10.23, 40.34], [-7.62, 6.66, 39.65], [0.23, 0.69, 38.25], [-5.36, 4.91, 38.25], [3.72, 5.44, 36.83], [-2.32, 11.2, 36.13], [-6.73, 8.38, 34.73], [-9.75, 6.35, 34.74], [-5.06, 10.23, 33.3], [-7.62, 6.66, 32.61], [0.32, 0.73, 31.25], [-5.28, 4.95, 31.16], [3.66, 5.55, 29.99], [-2.27, 10.88, 29.14], [-7.85, 8.19, 26.73], [-4.48, 12.67, 28.16], [-5.24, 9.97, 27.03], [-0.76, 6.57, 50.4], [-5.8, 4.48, 48.42], [-2.64, 8.41, 48.87], [-3.39, 5.62, 47.56], [-0.81, 8.84, 46.59], [-3.29, 9.48, 45.3], [1.58, 7.13, 45.27], [-4.88, 7.63, 43.87], [-0.6, 6.8, 43.17], [-5.01, 3.98, 41.77], [-2.87, 8.55, 41.77], [-3.34, 5.83, 40.34], [-0.74, 8.86, 39.65], [-3.21, 9.48, 38.25], [1.53, 7.11, 38.25], [-4.88, 7.63, 36.83], [-0.6, 6.8, 36.13], [-5.01, 3.98, 34.73], [-2.87, 8.55, 34.74], [-3.34, 5.83, 33.3], [-0.74, 8.86, 32.61], [-3.24, 9.39, 31.33], [1.45, 7.19, 31.25], [-4.75, 7.6, 29.77], [-0.62, 6.57, 28.77], [-0.04, 9.32, 28.53], [-2.77, 8.12, 27.11], [-4.49, 5.29, 26.92], [0.96, 2.18, 50.4], [1.08, 6.67, 48.42], [-0.92, 4.01, 48.87], [-1.67, 1.22, 47.56], [0.91, 4.44, 46.59], [-1.57, 5.08, 45.3], [-7.02, 9.33, 45.27], [-3.16, 3.24, 43.87], [1.12, 2.41, 43.17], [1.87, 6.18, 41.77], [-1.15, 4.15, 41.77], [-1.62, 1.43, 40.34], [0.98, 4.47, 39.65], [-1.49, 5.09, 38.25], [-7.08, 9.31, 38.25], [-3.16, 3.24, 36.83], [1.12, 2.41, 36.13], [1.87, 6.18, 34.73], [-1.15, 4.15, 34.74], [-1.62, 1.43, 33.3], [0.98, 4.47, 32.61], [-1.38, 5.28, 31.32], [-6.92, 9.24, 31.1], [-2.88, 3.23, 29.95], [1.12, 2.46, 28.89], [1.1, 5.14, 26.92], [-1.72, 3.92, 27.11], [3.1, 7.31, 26.7]], "largest_force_eV_per_A": 0.019}, "notes_on_the_results": {"warnings": ["The joined cell has rearranged, moving an atom of Ag in AgYTe₂ by 1.5 Å, and another search could end elsewhere."]}, "run_times": ["structure search with the learned potential PET-MAD and D3 (252 atoms): 666 s on 16 vCPUs (AMD EPYC).", "r²SCAN+rVV10 potentials and edges of a bulk crystal in our DFT code, 2 runs (8 to 16 atoms): 6 to 9 s each on 16 vCPUs (AMD EPYC).", "HSE06 band edges of a bulk crystal in our DFT code, 2 runs (8 to 16 atoms): 14 to 19 s each on 16 vCPUs (AMD EPYC).", "r²SCAN+rVV10 relaxation of a slab in our DFT code, 3 runs (84 to 252 atoms): 106 to 2,096 s each on 16 vCPUs (AMD EPYC, Intel Xeon).", "r²SCAN+rVV10 single point of a slab in our DFT code, 3 runs (84 to 252 atoms): 101 to 587 s each on 16 vCPUs (AMD EPYC)."]}